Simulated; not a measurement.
{"formula": "Cm2SiI2", "space_group": "P-3m1", "property": "plasma frequency and Fermi velocity", "method": {"name": "r²SCAN+rVV10", "program": "The DFT code and BoltzTraP2 26.3.1", "known_error": "In our tests on 28 metals, its plasma frequencies missed the measured ones by 13% in the median and were mostly too high, most of all in the magnets Fe and FeSn, at 1.7 and 2.6 times the measured."}, "notes": ["BoltzTraP2 interpolated the bands from 8394 irreducible k-points. The sums over the Fermi surface are at 300 K, without spin–orbit coupling. The plasma frequency is Drude's, unscreened. All electrons are taken to have one mean free path λ, which isn't calculated. Correlations that make electrons heavier are left out.", "In reality an actinide's 5f bands are much changed by spin–orbit coupling and by correlation, which are left out, so these figures are only a rough guide wherever those bands reach the Fermi level.", "These are the figures of the magnetic order that is given, and can change much with that order.", "The remaining notes are on the crystal's structure and ground state.", "Nearly all the compounds of Cm from which the hull is built are copies of like elements' compounds, so a missing competing phase is likelier than usual.", "Without a U, r²SCAN+rVV10 can turn an insulating oxide or halide with moments into a metal."], "caution": "Some of these results are doubtful; see the notes after them.", "structure": {"cell": {"a": 4.259, "c": 10.719}, "sites": [["Cm", "2d", "1/3", "2/3", 0.1488], ["Si", "1a", 0, 0, 0], ["I", "2d", "1/3", "2/3", 0.6608]], "relaxed_in": "r²SCAN+rVV10", "starting_structure": "a guess, made by putting other elements into another crystal's structure, with its cell estimated from like compounds, by learned potentials and a fit to DFT's volumes"}, "values": {"plasma_frequency_eV": 1.4, "rms_fermi_velocity_1e5_m_per_s": 4.55, "resistivity_times_mean_free_path_1e-16_ohm_m2": 128, "lowest_plasma_frequency_eV": 0.26, "highest_plasma_frequency_eV": 1.71, "resistivity_times_mean_free_path_along_best_axis_1e-16_ohm_m2": 86.3, "resistivity_times_mean_free_path_along_worst_axis_1e-16_ohm_m2": null, "spin_polarisation_of_current_percent": 100}, "ground_state": {"method": "r²SCAN+rVV10", "program": "dft", "energy_above_hull_meV_per_atom": 0, "magnetic_order": "ferromagnetic", "kind_of_order_is_decided_in_this_method": false}, "notes_on_the_results": {"notes": ["The plasma frequency is 1.71 eV in the ab plane and 0.26 along c, with a root mean square of 1.40.", "The resistivity times λ is 86.3 × 10⁻¹⁶ Ω m² in the ab plane and 2900 along c, with a harmonic mean of 128. A product of over 999 isn't given as a value, since it is only rough, and the k-mesh's noise can make it far too low.", "The mean plasma frequency is 1.40 eV for the majority spin and 0.00 eV for the minority spin, which add in squares. In these sums the two spins have 0.12 and 0.00 states per eV and atom. With one relaxation time, the current's spin polarisation is 100%, in favour of the majority spin.", "In this method it has few carriers, whose number rests on a slight overlap of the bands, so these figures are only rough.", "The remaining notes are on the crystal's structure and ground state.", "The magnetic order is undecided, since the lowest states are too close to rank with confidence.", "r²SCAN+rVV10 can choose the wrong magnetic order in a metal."]}, "run_times": {"this_property": ["r²SCAN+rVV10 single point with band energies, 25 runs (5 atoms, 576 k-points, spin-polarised): from 33 s (bands at 68 k-points) to 1.9 min (bands at 763 k-points) on 16 vCPUs (Intel Xeon), summing to 32 min.", "BoltzTraP2, band interpolation and Boltzmann transport, 5 runs (5 atoms, 5 bands): from 4 s (68 irreducible k-points) to 52 s (2,719 irreducible k-points) on 4 vCPUs (AMD EPYC), summing to 74 s.", "BoltzTraP2, band interpolation and Boltzmann transport (5 atoms, 5 bands, 8,394 irreducible k-points): 6.3 min on 32 vCPUs (AMD EPYC).", "Together these used 12 vCPU-hours."]}}